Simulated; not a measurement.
{"series": "Diffusion of S along the Σ11 (113)[1-10] symmetric tilt boundary of metals", "what_changes": "the host", "about": "These values are gathered from the members' own records, and the series may have further members that aren't given here. A pair of members is compared in the methods that have both. The methods disagree on it if two put it in opposite orders, each by more than any stated margin, and it's otherwise too close to tell if one is within that margin. Signs are counted likewise. A percentage is null where the mean size is within the margin. Agreement between methods doesn't show that they're right.", "quantities": [{"quantity": "activation energy in the easiest direction, in eV", "methods_and_checks": [{"for": ["Al (fcc)", "Cu (fcc)", "Mo (bcc)", "Rh (fcc)", "Ag (fcc)", "Ir (fcc)", "Au (fcc)"], "about": "r²SCAN forms and saddles in the DFT code, from a learned potential's search, with the other methods as single points on those structures, scaled to their own lattices. They're at 0 K, with one defect in a small periodic cell. Each activation energy counts from the lowest state in its own cell, so a boundary that binds the mover can have a higher one than the crystal and still carry more. H, B, C, N and O were made to travel only as interstitials. This sort missed its lab check, of activation energies in metals. Differences between guests in one metal were off by 0.41 eV, or 148% of their measured size. Differences between metals' self-diffusion were off by 0.50 eV, or 54% of their measured size. Most guests' measurements are of the triple product, which includes segregation, and were compared with the route's top over the guest in the perfect crystal. The median of three of our higher-energy boundaries stood for a polycrystal. Each was taken in its easiest direction, though a real polycrystal needs the harder ones too."}, {"for": ["Co (fcc)", "Ni (fcc)"], "about": "Each activation energy counts from the lowest state in its own cell, so a boundary that binds the mover can have a higher one than the crystal and still carry more. H, B, C, N and O were made to travel only as interstitials. This sort missed its lab check, of activation energies in metals. Differences between guests in one metal were off by 0.41 eV, or 148% of their measured size. Differences between metals' self-diffusion were off by 0.50 eV, or 54% of their measured size. Most guests' measurements are of the triple product, which includes segregation, and were compared with the route's top over the guest in the perfect crystal. The median of three of our higher-energy boundaries stood for a polycrystal. Each was taken in its easiest direction, though a real polycrystal needs the harder ones too."}], "members": [{"member": "Al (fcc)", "r²SCAN": 0.9, "PBEsol": 0.85, "RPBE": 0.75}, {"member": "Co (fcc)"}, {"member": "Ni (fcc)"}, {"member": "Cu (fcc)", "r²SCAN": 1.27, "PBEsol": 1.37, "RPBE": 1.09}, {"member": "Mo (bcc)", "r²SCAN": 0.93, "PBEsol": 0.95, "RPBE": 0.91}, {"member": "Rh (fcc)", "r²SCAN": 1.8, "PBEsol": 2.05, "RPBE": 1.72}, {"member": "Ag (fcc)", "r²SCAN": 1.0, "PBEsol": 1.16, "RPBE": 0.8}, {"member": "Ir (fcc)", "r²SCAN": 2.38, "PBEsol": 2.77, "RPBE": 2.22}, {"member": "Au (fcc)", "r²SCAN": 0.6, "PBEsol": 0.84, "RPBE": 0.49}]}, {"quantity": "segregation energy of the lowest state, in eV (negative where it's bound)", "methods_and_checks": [{"for": ["Al (fcc)", "Cu (fcc)", "Mo (bcc)", "Rh (fcc)", "Ag (fcc)", "Ir (fcc)", "Au (fcc)"], "about": "r²SCAN forms and saddles in the DFT code, from a learned potential's search, with the other methods as single points on those structures, scaled to their own lattices. They're at 0 K, with one defect in a small periodic cell. Each activation energy counts from the lowest state in its own cell, so a boundary that binds the mover can have a higher one than the crystal and still carry more. H, B, C, N and O were made to travel only as interstitials. This sort missed its lab check, of activation energies in metals. Differences between guests in one metal were off by 0.41 eV, or 148% of their measured size. Differences between metals' self-diffusion were off by 0.50 eV, or 54% of their measured size. Most guests' measurements are of the triple product, which includes segregation, and were compared with the route's top over the guest in the perfect crystal. The median of three of our higher-energy boundaries stood for a polycrystal. Each was taken in its easiest direction, though a real polycrystal needs the harder ones too."}, {"for": ["Co (fcc)", "Ni (fcc)"], "about": "Each activation energy counts from the lowest state in its own cell, so a boundary that binds the mover can have a higher one than the crystal and still carry more. H, B, C, N and O were made to travel only as interstitials. This sort missed its lab check, of activation energies in metals. Differences between guests in one metal were off by 0.41 eV, or 148% of their measured size. Differences between metals' self-diffusion were off by 0.50 eV, or 54% of their measured size. Most guests' measurements are of the triple product, which includes segregation, and were compared with the route's top over the guest in the perfect crystal. The median of three of our higher-energy boundaries stood for a polycrystal. Each was taken in its easiest direction, though a real polycrystal needs the harder ones too."}], "members": [{"member": "Al (fcc)", "r²SCAN": -0.63, "PBEsol": -0.43, "RPBE": -0.44}, {"member": "Co (fcc)"}, {"member": "Ni (fcc)"}, {"member": "Cu (fcc)", "r²SCAN": -0.37, "PBEsol": -0.34, "RPBE": -0.3}, {"member": "Mo (bcc)", "r²SCAN": -2.78, "PBEsol": -2.46, "RPBE": -2.46}, {"member": "Rh (fcc)", "r²SCAN": -0.64, "PBEsol": -0.68, "RPBE": -0.63}, {"member": "Ag (fcc)", "r²SCAN": -0.09, "PBEsol": -0.14, "RPBE": -0.08}, {"member": "Ir (fcc)", "r²SCAN": -0.9, "PBEsol": -0.88, "RPBE": -0.8}, {"member": "Au (fcc)", "r²SCAN": -0.3, "PBEsol": -0.33, "RPBE": -0.31}]}, {"quantity": "activation energy in the easiest direction less the perfect crystal's, in eV", "methods_and_checks": [{"for": ["Al (fcc)", "Cu (fcc)", "Mo (bcc)", "Rh (fcc)", "Ag (fcc)", "Ir (fcc)", "Au (fcc)"], "about": "r²SCAN forms and saddles in the DFT code, from a learned potential's search, with the other methods as single points on those structures, scaled to their own lattices. They're at 0 K, with one defect in a small periodic cell. Each activation energy counts from the lowest state in its own cell, so a boundary that binds the mover can have a higher one than the crystal and still carry more. H, B, C, N and O were made to travel only as interstitials. This sort missed its lab check, of activation energies in metals. Differences between guests in one metal were off by 0.41 eV, or 148% of their measured size. Differences between metals' self-diffusion were off by 0.50 eV, or 54% of their measured size. Most guests' measurements are of the triple product, which includes segregation, and were compared with the route's top over the guest in the perfect crystal. The median of three of our higher-energy boundaries stood for a polycrystal. Each was taken in its easiest direction, though a real polycrystal needs the harder ones too."}, {"for": ["Co (fcc)", "Ni (fcc)"], "about": "Each activation energy counts from the lowest state in its own cell, so a boundary that binds the mover can have a higher one than the crystal and still carry more. H, B, C, N and O were made to travel only as interstitials. This sort missed its lab check, of activation energies in metals. Differences between guests in one metal were off by 0.41 eV, or 148% of their measured size. Differences between metals' self-diffusion were off by 0.50 eV, or 54% of their measured size. Most guests' measurements are of the triple product, which includes segregation, and were compared with the route's top over the guest in the perfect crystal. The median of three of our higher-energy boundaries stood for a polycrystal. Each was taken in its easiest direction, though a real polycrystal needs the harder ones too."}], "members": [{"member": "Al (fcc)", "r²SCAN": 0.0, "PBEsol": -0.08, "RPBE": 0.0}, {"member": "Co (fcc)"}, {"member": "Ni (fcc)"}, {"member": "Cu (fcc)", "r²SCAN": -0.2, "PBEsol": -0.24, "RPBE": -0.19}, {"member": "Mo (bcc)", "r²SCAN": -1.96, "PBEsol": -2.17, "RPBE": -1.84}, {"member": "Rh (fcc)", "r²SCAN": -0.37, "PBEsol": -0.45, "RPBE": -0.35}, {"member": "Ag (fcc)", "r²SCAN": -0.15, "PBEsol": -0.23, "RPBE": -0.1}, {"member": "Ir (fcc)", "r²SCAN": -0.33, "PBEsol": -0.25, "RPBE": -0.4}, {"member": "Au (fcc)", "r²SCAN": 0.02, "PBEsol": -0.07, "RPBE": 0.05}]}, {"quantity": "activation energy of that mover's dilute flux in the easiest direction less the perfect crystal's, in eV (with the segregation energy counted)", "methods_and_checks": [{"for": ["Al (fcc)", "Cu (fcc)", "Mo (bcc)", "Rh (fcc)", "Ag (fcc)", "Ir (fcc)", "Au (fcc)"], "about": "r²SCAN forms and saddles in the DFT code, from a learned potential's search, with the other methods as single points on those structures, scaled to their own lattices. They're at 0 K, with one defect in a small periodic cell. Each activation energy counts from the lowest state in its own cell, so a boundary that binds the mover can have a higher one than the crystal and still carry more. H, B, C, N and O were made to travel only as interstitials. This sort missed its lab check, of activation energies in metals. Differences between guests in one metal were off by 0.41 eV, or 148% of their measured size. Differences between metals' self-diffusion were off by 0.50 eV, or 54% of their measured size. Most guests' measurements are of the triple product, which includes segregation, and were compared with the route's top over the guest in the perfect crystal. The median of three of our higher-energy boundaries stood for a polycrystal. Each was taken in its easiest direction, though a real polycrystal needs the harder ones too."}, {"for": ["Co (fcc)", "Ni (fcc)"], "about": "Each activation energy counts from the lowest state in its own cell, so a boundary that binds the mover can have a higher one than the crystal and still carry more. H, B, C, N and O were made to travel only as interstitials. This sort missed its lab check, of activation energies in metals. Differences between guests in one metal were off by 0.41 eV, or 148% of their measured size. Differences between metals' self-diffusion were off by 0.50 eV, or 54% of their measured size. Most guests' measurements are of the triple product, which includes segregation, and were compared with the route's top over the guest in the perfect crystal. The median of three of our higher-energy boundaries stood for a polycrystal. Each was taken in its easiest direction, though a real polycrystal needs the harder ones too."}], "members": [{"member": "Al (fcc)", "r²SCAN": -0.63, "PBEsol": -0.51, "RPBE": -0.45}, {"member": "Co (fcc)"}, {"member": "Ni (fcc)"}, {"member": "Cu (fcc)", "r²SCAN": -0.57, "PBEsol": -0.58, "RPBE": -0.49}, {"member": "Mo (bcc)", "r²SCAN": -4.74, "PBEsol": -4.63, "RPBE": -4.3}, {"member": "Rh (fcc)", "r²SCAN": -1.0, "PBEsol": -1.13, "RPBE": -0.99}, {"member": "Ag (fcc)", "r²SCAN": -0.24, "PBEsol": -0.36, "RPBE": -0.18}, {"member": "Ir (fcc)", "r²SCAN": -1.23, "PBEsol": -1.13, "RPBE": -1.2}, {"member": "Au (fcc)", "r²SCAN": -0.28, "PBEsol": -0.4, "RPBE": -0.26}]}]}